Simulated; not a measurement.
{"formula": "Ni2CuBi4", "space_group": "Cmcm", "property": "plasma frequency and Fermi velocity", "method": {"name": "r²SCAN+rVV10", "program": "The DFT code and BoltzTraP2 26.3.1", "known_error": "In our tests on 28 metals, its plasma frequencies missed the measured ones by 13% in the median and were mostly too high, most of all in the magnets Fe and FeSn, at 1.7 and 2.6 times the measured."}, "notes": ["BoltzTraP2 interpolated the bands from 795 irreducible k-points. The sums over the Fermi surface are at 300 K, without spin–orbit coupling. The plasma frequency is Drude's, unscreened. All electrons are taken to have one mean free path λ, which isn't calculated. Correlations that make electrons heavier are left out."], "structure": {"cell": {"a": 3.92, "b": 12.746, "c": 12.728}, "sites": [["Ni", "4c", 0, 0.0129, 0.25], ["Ni", "4c", 0, 0.3931, 0.25], ["Cu", "4c", 0, 0.2035, 0.25], ["Bi", "8f", 0, 0.1639, 0.6224], ["Bi", "8f", 0, 0.4293, 0.622]], "relaxed_in": "r²SCAN+rVV10", "starting_structure": "a guess, made by putting other elements into another crystal's structure, and relaxing or resizing it with learned potentials"}, "values": {"plasma_frequency_eV": 3.64, "rms_fermi_velocity_1e5_m_per_s": 5.64, "resistivity_times_mean_free_path_1e-16_ohm_m2": 23.1, "lowest_plasma_frequency_eV": 2.82, "highest_plasma_frequency_eV": 4.74, "resistivity_times_mean_free_path_along_best_axis_1e-16_ohm_m2": 14.4, "resistivity_times_mean_free_path_along_worst_axis_1e-16_ohm_m2": 35.4}, "ground_state": {"method": "r²SCAN+rVV10", "program": "dft", "energy_above_hull_meV_per_atom": 3, "magnetic_order": "none"}, "notes_on_the_results": {"notes": ["The plasma frequency is 4.74 eV along a, 3.06 along c and 2.82 along b, with a root mean square of 3.64. On their own k-mesh, these sums have 0.36 states per eV and atom at the Fermi level.", "The resistivity times λ is 14.4 × 10⁻¹⁶ Ω m² along a, 31.0 along b and 35.4 along c, with a harmonic mean of 23.1.", "The remaining notes are on the crystal's structure and ground state.", "Spin–orbit coupling takes the ground state's density of states at the Fermi level from 0.36 to 0.28 per eV per atom."]}, "run_times": {"this_property": ["r²SCAN+rVV10 single point with band energies, 7 runs (14 atoms, 180 k-points): from 15 s (bands at 54 k-points) to 52 s (bands at 795 k-points) on 16 vCPUs (AMD EPYC), summing to 4.2 min.", "BoltzTraP2, band interpolation and Boltzmann transport, 4 runs (14 atoms, 9 bands): from 4 s (54 irreducible k-points) to 8 s (795 irreducible k-points) on 4 vCPUs (Intel Xeon), summing to 25 s.", "Together these used 69 vCPU-minutes."]}}